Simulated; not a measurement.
{"title": "Diffusion of Zn through Ta₂C, as an interstitial", "series": ["Guests in Ta₂C, between the sites", "Zn in conducting carbides, between the sites"], "method": "Plane-wave PAW DFT in our DFT code, in a neutral periodic cell of the ideal crystal, of fixed size, at 0 K, with no zero-point energy or spin–orbit coupling. The learned potentials PET-MAD-S 1.6 and PET-OMat-S 1.0 proposed starting structures, and give none of the values. r²SCAN relaxed them with quicker settings: a 2×2×2 k-mesh, a smearing of 0.2 eV, coarser grids, larger cores for a host's late metals, and plane waves that fade out around 390 eV. r²SCAN's energies are single points at those structures, on a 6×6×6 mesh (interpolated from a coarser one) with that cutoff at 390 eV and a search for lower electronic and magnetic states, and are extrapolated from a smearing of 0.1 eV to none. PBEsol, RPBE and optB86b-vdW gave single points on the coarse mesh, with spin only where r²SCAN has moments and with those structures stretched to each one's own lattice, and take r²SCAN's correction for the mesh. Tantalum has 13 valence electrons.", "search": "As the barrier was high, each potential led a search of its own. In the one that is kept, the potential found 19 forms and tried 133 paths between them. Over both, r²SCAN made 39 relaxations, screened the saddles that could matter by single points, and made 22 climbing-image elastic bands, from bent starts. No saddle's vibrations were calculated. The search lets the guest push out a host atom that stays near, but adds no other defect to the ideal crystal. This is diffusion through the perfect lattice, while in a real film grain boundaries are often much faster.", "definitions": "The migration barrier is the highest saddle of the lowest path found on which the guest can travel without end, over the defect's lowest form. The highest saddle over the guest's own element is the solution energy plus the barrier. The guest comes from hexagonal close-packed Zn. The host's formation energy takes its carbon from diamond. A relaxation volume is by how much the defect would swell the crystal at a fixed shape (which the bulk modulus also assumes), and directions are on the conventional cell's three axes.", "known_errors": "Interstitials' barriers in compounds haven't been checked against measurements. In tests, a final mesh 1.6 times as dense moved 9 barriers by 0.01 eV on average (0.4% of their size, and 0.03 eV at most), and 21 vacancies' formation energies by 0.03 eV on average (1.4% of their size, and 0.13 eV at most). Cells of twice the size moved 14 barriers by 0.09 eV on average (3.0% of their size, and 0.39 eV at most), and 12 vacancies' formation energies by 0.07 eV on average (2.3% of their size, and 0.29 eV at most). VASP in our DFT code's place moved 7 barriers by 0.01 eV on average (0.3% of their size, and 0.02 eV at most), and 4 vacancies' formation energies by 0.01 eV on average (0.3% of their size, and 0.02 eV at most). The search can miss a lower path or form. Of 53 routes that a test searched again, twice as hard and with other potentials, 4 ended with a saddle or a resting form over 0.1 eV lower, and 2 with one that much higher, by up to 23% of the barrier. ", "host": {"name": "Ta₂C", "structure": "anti-CdI₂ type", "space_group": "P-3m1 (164)", "r²SCAN lattice constants, Å": [3.11, 3.11, 4.942], "r²SCAN bulk modulus, GPa": 270, "supercell": "108 sites, at least 11.85 Å from their images", "formation energy, eV per atom": {"r²SCAN": -0.73, "PBEsol": -0.67, "RPBE": -0.66, "optB86b-vdW": -0.66}, "r²SCAN mean Bader charges, e": {"Ta": 1.0, "C": -2.01}, "r²SCAN chemical potentials, in eV from the pure elements'": {"Ta-rich": {"Ta": 0.0, "C": -2.19}, "C-rich": {"Ta": -1.1, "C": 0.0}}}, "values": {"migration barrier, eV": {"r²SCAN": 3.6, "PBEsol": 3.71, "RPBE": 3.5, "optB86b-vdW": 3.57}, "solution energy, eV": {"r²SCAN": 4.86, "PBEsol": 4.48, "RPBE": 4.75, "optB86b-vdW": 4.6}, "highest saddle over the guest's own element, eV": {"r²SCAN": 8.46, "PBEsol": 8.19, "RPBE": 8.25, "optB86b-vdW": 8.18}, "directions": "That barrier is for travel within the (0 0 1) plane or any equivalent.", "migration barrier in all three dimensions (an upper bound), eV": {"r²SCAN": 4.37, "PBEsol": 4.57, "RPBE": 4.23, "optB86b-vdW": 4.29}, "agreement": "r²SCAN, PBEsol, RPBE and optB86b-vdW put the migration barrier from 3.50 to 3.71 eV, a spread of 6% of r²SCAN's value."}, "rates": {"about": "Each is log₁₀ of a rate in s⁻¹, as ν exp(−E/kT) with that functional's energy. ν is 5.2 THz, the frequency in a sine-shaped well of the limiting hop's r²SCAN height, length and mass. That leaves out the entropy and the number of equivalent hops, which can add two or more decades, and an error of 0.1 eV is 0.75 decades at 400 °C.", "one interstitial's passages over the highest saddle": {"100 °C": {"r²SCAN": -35.9, "PBEsol": -37.3, "RPBE": -34.5, "optB86b-vdW": -35.5}, "400 °C": {"r²SCAN": -14.2, "PBEsol": -15.0, "RPBE": -13.5, "optB86b-vdW": -14.0}, "800 °C": {"r²SCAN": -4.2, "PBEsol": -4.7, "RPBE": -3.7, "optB86b-vdW": -4.1}}}, "the lowest form, in r²SCAN": {"form": "The guest lies off the sites, 2.17 Å from the nearest.", "guest's nearest atoms' distances, Å": {"Ta": [2.36, 2.36, 2.36, 2.36, 2.36, 2.36], "C": [2.52, 2.52]}, "guest's Bader charge, e": -1.32, "guest's Bader volume, Å³": 14.5, "guest's moment, μB": 0.0, "relaxation volume, Å³": 16.9, "atoms around the guest (x y z from it, Å)": "Ta 0.00 -1.94 1.35; Ta -1.68 -0.97 -1.35; Ta -1.68 0.97 1.35; Ta 0.00 1.94 -1.35; Ta 1.68 0.97 1.35; Ta 1.68 -0.97 -1.35; C 0.00 0.00 2.52; C 0.00 0.00 -2.52"}, "the highest saddle, in r²SCAN": {"on a hop in which": "the guest moves 3.11 Å", "guest's nearest atoms' distances, Å": {"Ta": [2.11, 2.11, 2.66, 2.66, 2.66, 2.66]}, "guest's Bader charge, e": -0.99, "guest's Bader volume, Å³": 14.7, "guest's moment, μB": 0.0, "relaxation volume, Å³": 20.7, "atoms around the guest (x y z from it, Å)": "Ta 1.01 -0.58 1.76; Ta -1.02 0.59 -1.76; Ta 2.30 0.46 -1.24; Ta 0.75 -2.22 -1.24; Ta -0.76 2.23 1.25; Ta -2.31 -0.46 1.25; C -0.82 -1.35 -2.60; C 0.76 1.38 -2.60; C 0.81 1.35 2.61; C -0.77 -1.38 2.61; Ta -0.75 -3.12 1.25; Ta 2.32 2.21 1.25; Ta -2.33 -2.21 -1.25; Ta 0.75 3.12 -1.25"}, "path": {"about": "Energies here are r²SCAN's with the quicker settings, over form A, which is the lowest with the final ones. These hops can be repeated without end, and each round advances the guest by 1.56 Å along [1 0 0] on average.", "forms": {"A": {"energy, eV": 0.0, "form": "The guest lies off the sites, 2.17 Å from the nearest."}}, "hops": [{"from": "A", "to": "A", "in which": "the guest moves 3.11 Å", "top, eV": 3.6}]}, "run_times": ["r²SCAN relaxation of the perfect supercell, in our DFT code (108 atoms): 64 s on 16 vCPUs (AMD EPYC).", "r²SCAN single points at the full cutoff, on the fine mesh with a search for lower electronic states, and on the coarse mesh, in our DFT code (108 atoms): 641 s on 16 vCPUs (AMD EPYC).", "single points in PBEsol, RPBE, optB86b-vdW, in our DFT code (108 atoms): 114 s on 8 vCPUs (AMD EPYC).", "relaxations of a reference crystal or molecule in each functional, in our DFT code, 8 runs (1 to 8 atoms): 4 to 23 s each on 8 vCPUs (AMD EPYC).", "a search for forms and paths with the learned potential PET-OMat-S 1.0, which only proposes structures (109 atoms): 1,548 s on 8 vCPUs (AMD EPYC).", "a stretch of the search for the lowest path, which is many r²SCAN relaxations and elastic bands, in our DFT code, 2 runs (109 atoms): 230 to 257 s each on one H100.", "a search for forms and paths with the learned potential PET-MAD-S 1.6, which only proposes structures (109 atoms): 2,065 s on 8 vCPUs (Intel Xeon).", "r²SCAN single points at the full cutoff, on the fine mesh with a search for lower electronic states, and on the coarse mesh, in our DFT code, 5 runs (109 atoms): 28 to 35 s each on one H100.", "single points in PBEsol, RPBE, optB86b-vdW, in our DFT code (109 atoms): 26 s on one H100."]}